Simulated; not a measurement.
{"formula": "Ba7In10", "space_group": "R-3m", "property": "orbital make-up of the electronic states", "method": {"name": "r²SCAN, with Löwdin's projections of the states", "program": "our DFT code", "known_error": "In our tests on 61 crystals, our DFT code and VASP agreed within 0.05 eV on a centre and 1 point on a share nine times in ten, but another choice of orbitals often changes a share by 10 to 60% of itself, and typically moves a centre by 0.1 eV, or by 0.3 for an early metal's d and 0.7 for a metal's p."}, "notes": ["Our DFT code projects the states on free atoms' orbitals, made orthogonal by Löwdin's method, and our own script averages over energy, so counts and shares are approximate."], "caution": "Some of these results are doubtful; see the notes after them.", "values": {"filled_shells": null, "shares_at_the_fermi_level_percent": null}, "structure": {"cell": {"a": 6.403, "c": 50.959}, "sites": [["Ba", "3a", 0, 0, 0], ["Ba", "6c", 0, 0, 0.1398], ["Ba", "6c", 0, 0, 0.372], ["Ba", "6c", 0, 0, 0.448], ["In", "6c", 0, 0, 0.2107], ["In", "6c", 0, 0, 0.3031], ["In", "18h", 0.1595, 0.8405, 0.9242]], "relaxed_in": "r²SCAN", "starting_structure": "a guess, made by putting other elements into another crystal's structure, and relaxing or resizing it with learned potentials"}, "ground_state": {"method": "r²SCAN", "program": "our DFT code", "energy_above_hull_meV_per_atom": 38, "magnetic_order": "ferromagnetic", "kind_of_order_is_decided_in_this_method": false}, "notes_on_the_results": {"notes": ["A run for this analysis departs from the ground state's: a moment differs by 0.58 μB. So one of the two isn't converged, or they are in different states. For that reason its figures, which follow, don't count as the crystal's values. Filled states per atom, of the shells that this analysis covers, with their centre, and in brackets their mean energies around the 10% and the 90% mark: Ba 5p, 6.0 electrons at −14.45 eV (−14.98 to −14.06); In 5s, 1.3 electrons at −5.26 eV (−7.95 to −2.73); In 5p, 2.6 electrons at −2.15 eV (−7.24 to −0.55). Energies are from the Fermi level, and states are counted down to −17 eV. A shell may have gaps between its marks, and a little weight in a distant band can pull either one far out.", "A run for this analysis departs from the ground state's: a moment differs by 0.58 μB. So one of the two isn't converged, or they are in different states. For that reason its figures, which follow, don't count as the crystal's values. States at the Fermi level, per eV and per atom of each element: Ba 5d 0.537, In 5s 0.041 and In 5p 0.231. So the states there are 52% Ba 5d, 6% In 5s, 32% In 5p and 10% in other orbitals. The d shell of Ba is wide enough to take in part of its neighbours' states, so its share can be too high. All the states, of both spins, per eV and atom: 0.423 at the Fermi level. Below it they average 0.310 over 0.3 eV and 0.623 over 1.5 eV, and above it 0.526 and 0.640. Within 1.5 eV of the Fermi level, and averaged over about 0.1 eV, that density is highest (0.95) at −1.10 eV, and stays above half of that from −2.18 to −0.33 eV, which reaches beyond those 1.5 eV. It is lowest (0.28) at −0.15 eV.", "The remaining notes are on the crystal's structure and ground state.", "DFT often gives a metal weak moments that the real one lacks, so this one's may not be real."]}, "run_times": {"this_property": ["Our DFT code, r²SCAN single point with density of states, 8 runs (17 atoms, 12×12×12 k-mesh for the density of states, spin-polarised): from 5.2 min (7×7×7 k-mesh) to 13 min (10×10×10 k-mesh) on 16 vCPUs, summing to 68 min.", "Of these, the runs added for the analysis of the shells (methods run: r²SCAN) used 9.0 vCPU-hours.", "Of these, the runs added for the analysis of the Fermi level (methods run: r²SCAN) used 9.3 vCPU-hours.", "A calculation may also rest on runs that weren't added for it."]}}